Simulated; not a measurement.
{"series": "Adsorption of the hydrides of Si, P, S and Cl on bare monoclinic HfO₂(001)", "what_changes": "the element", "about": "These values are gathered from the members' own records, and the series may have further members that aren't given here. A pair of members is compared in the methods that have both. The methods disagree on it if two put it in opposite orders, each by more than any stated margin, and it's otherwise too close to tell if one is within that margin. Signs are counted likewise. A percentage is null where the mean size is within the margin. Agreement between methods doesn't show that they're right.", "quantities": [{"quantity": "adsorption energy, in eV", "methods_and_checks": ["Plane-wave PAW DFT, with one adsorbate in a periodic slab's cell. A learned potential proposed the poses, r²SCAN+rVV10 relaxed the best, and the other functionals took its lowest structure, which they relaxed again on metals and left as it was elsewhere, so another form may be lower in them. Each value is for the lowest structure found in which the adsorbate stays whole, counted from the clean slab and the free adsorbate, and is negative for binding. A member that reacted in every start, or in effect in its lowest structure, is missing. Reactions weren't searched for and no barrier was calculated, so a member with no remark on a lower product may be only metastable too. Members can also differ in their cell, as each one's coverage shows, and unlike surfaces in their slab's thickness and in how fully they're ended."], "members": [{"member": "SiH4", "note": "0.9 per nm²; Si bonded to the surface's O at 1.68 Å, with 1 Hf–O bond of the slab opened; counted from a metastable form of the clean slab; the search also met a lower product of a reaction, at -1.99 eV in r²SCAN+rVV10; its class is unchecked against measurements", "r²SCAN+rVV10": -1.62, "rev-vdW-DF2": -1.21, "RPBE-D3": -0.99, "HSE06-D3": -1.75, "ωB97M-V": -1.51}, {"member": "PH3", "note": "0.9 per nm²; P bonded to the surface's Hf at 2.83 Å; counted from a metastable form of the clean slab; its class is unchecked against measurements", "r²SCAN+rVV10": -0.96, "rev-vdW-DF2": -0.82, "RPBE-D3": -0.73, "HSE06-D3": -1.02, "ωB97M-V": -0.93}, {"member": "H2S", "note": "0.9 per nm²; S bonded to the surface's Hf at 2.75 Å, hydrogen-bonded; counted from a metastable form of the clean slab; the search also met a lower product of a reaction, at -2.41 eV in r²SCAN+rVV10; its class is unchecked against measurements", "r²SCAN+rVV10": -1.07, "rev-vdW-DF2": -0.92, "RPBE-D3": -0.79, "HSE06-D3": -1.1, "ωB97M-V": -1.0}], "agreement": {"margin": 0.05, "all methods": {"on_each_member's_sign": {"agree": 3, "disagree": 0}, "on_each_pair's_order": {"agree": 3, "disagree": 0}}, "rev-vdW-DF2 against r²SCAN+rVV10": {"on_each_member's_sign": {"agree": 3, "disagree": 0}, "on_each_pair's_order": {"agree": 3, "disagree": 0}, "mean_difference": 0.233, "mean_absolute_difference_as_percent_of_the_mean_size": 19.2, "mean_absolute_difference_in_changes_between_members_as_percent_of_their_mean_size": 40.9}, "RPBE-D3 against r²SCAN+rVV10": {"on_each_member's_sign": {"agree": 3, "disagree": 0}, "on_each_pair's_order": {"agree": 3, "disagree": 0}, "mean_difference": 0.38, "mean_absolute_difference_as_percent_of_the_mean_size": 31.2, "mean_absolute_difference_in_changes_between_members_as_percent_of_their_mean_size": 60.6}, "HSE06-D3 against r²SCAN+rVV10": {"on_each_member's_sign": {"agree": 3, "disagree": 0}, "on_each_pair's_order": {"agree": 3, "disagree": 0}, "mean_difference": -0.0733, "mean_absolute_difference_as_percent_of_the_mean_size": 6.0, "mean_absolute_difference_in_changes_between_members_as_percent_of_their_mean_size": 15.2}, "ωB97M-V against r²SCAN+rVV10": {"on_each_member's_sign": {"agree": 3, "disagree": 0}, "on_each_pair's_order": {"agree": 3, "disagree": 0}, "mean_difference": 0.07, "mean_absolute_difference_as_percent_of_the_mean_size": 5.8, "mean_absolute_difference_in_changes_between_members_as_percent_of_their_mean_size": 12.1}}}]}